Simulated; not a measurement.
{"formula": "Ce4PaO10", "space_group": "I4/mmm", "property": "plasma frequency and Fermi velocity", "method": {"name": "r²SCAN", "program": "The DFT code and BoltzTraP2 26.3.1", "known_error": "In our tests on 28 metals, its plasma frequencies missed the measured ones by 13% in the median and were mostly too high, most of all in the magnets Fe and FeSn, at 1.7 and 2.6 times the measured."}, "notes": ["BoltzTraP2 interpolated the bands from 507 irreducible k-points. The sums over the Fermi surface are at 300 K, without spin–orbit coupling, averaged over magnetic domains. The plasma frequency is Drude's, unscreened. All electrons are taken to have one mean free path λ, which isn't calculated. Correlations that make electrons heavier are left out.", "In reality an actinide's 5f bands are much changed by spin–orbit coupling and by correlation, which are left out, so these figures are only a rough guide wherever those bands reach the Fermi level.", "These are the figures of the magnetic order that is given, and can change much with that order.", "Where Ce's 4f states lie at the Fermi level, their correlation can make the real velocity and plasma frequency far lower.", "The remaining notes are on the crystal's structure and ground state.", "Few compounds of Pa have been made, so a missing competing phase is likelier than usual.", "r²SCAN leaves the 4f electron of trivalent Ce at the Fermi level, which can make an insulator a metal. A partly filled 4f shell has several states in r²SCAN, and a calculation can end in one that is up to 0.1 eV per atom above the lowest.", "Without a U, r²SCAN can turn an insulating oxide or halide with moments into a metal.", "r²SCAN can give a metal moments that are too large, or that the real one lacks, and can choose the wrong order."], "caution": "The crystal's structure or ground state is in some doubt; see the notes after the results.", "structure": {"cell": {"a": 3.848, "c": 27.384}, "sites": [["Ce", "4e", 0, 0, 0.2007], ["Ce", "4e", 0, 0, 0.3972], ["Pa", "2a", 0, 0, 0], ["O", "4d", 0, 0.5, 0.25], ["O", "8g", 0, 0.5, 0.0467], ["O", "8g", 0, 0.5, 0.1497]], "relaxed_in": "r²SCAN", "starting_structure": "a guess, made by putting other elements into another crystal's structure, and relaxing or resizing it with learned potentials"}, "values": {"plasma_frequency_eV": 0.65, "rms_fermi_velocity_1e5_m_per_s": 0.59, "resistivity_times_mean_free_path_1e-16_ohm_m2": 74.7, "lowest_plasma_frequency_eV": 0.28, "highest_plasma_frequency_eV": 0.77, "resistivity_times_mean_free_path_along_best_axis_1e-16_ohm_m2": 52.6, "resistivity_times_mean_free_path_along_worst_axis_1e-16_ohm_m2": 471, "spin_polarisation_of_current_percent": 100}, "ground_state": {"method": "r²SCAN", "program": "dft", "energy_above_hull_meV_per_atom": 15, "magnetic_order": "ferromagnetic", "kind_of_order_is_decided_in_this_method": false}, "notes_on_the_results": {"notes": ["The plasma frequency is 0.77 eV in the ab plane and 0.28 along c, with a root mean square of 0.65.", "The resistivity times λ is 52.6 × 10⁻¹⁶ Ω m² in the ab plane and 471 along c, with a harmonic mean of 74.7.", "The mean plasma frequency is 0.65 eV for the majority spin and 0.00 eV for the minority spin, which add in squares. In these sums the two spins have 0.62 and 0.00 states per eV and atom. With one relaxation time, the current's spin polarisation is 100%, in favour of the majority spin.", "The remaining notes are on the crystal's structure and ground state.", "The crystal lies 15 meV per atom above another structure of this formula, one built by analogy in space group C2/m.", "The magnetic order is undecided, since the lowest states are too close to rank with confidence.", "The ground state's Fermi level lies about 0.2 eV above a gap of about 2.3 eV, with 1 electron between them for every 15 atoms.", "Spin–orbit coupling takes the ground state's density of states at the Fermi level from 0.60 to 0.80 per eV per atom. So large a change may come from a sharp peak, and is then unreliable."]}, "run_times": {"this_property": ["r²SCAN single point with band energies, 5 runs (15 atoms, 484 k-points, spin-polarised): from 34 s to 78 s (both of those: bands at 320 k-points) on 16 vCPUs, summing to 4.3 min.", "BoltzTraP2, band interpolation and Boltzmann transport, 3 runs (15 atoms, 21 bands): from 4 s (86 irreducible k-points) to 8 s (507 irreducible k-points) on 4 vCPUs (AMD EPYC), summing to 16 s.", "Together these used 70 vCPU-minutes."]}}